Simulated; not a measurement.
{"subject": "Diffusion of Ni along the coincidence interface of Rh(111) with Ti-terminated TiN(111)", "series": ["Solutes and the host's own atoms diffusing along the coincidence interface of Rh(111) with Ti-terminated TiN(111), in which the moving element changes", "Diffusion of Ni along interfaces of Rh (fcc), in which the liner or cap changes"], "method": "Plane-wave PAW r²SCAN, at a cutoff of 510 eV, with no spin–orbit coupling, zero-point energy, tunnelling or entropy. The periodic cell has 187 sites and one defect, 10.7 Å from its images. Its size is fixed, as are the atoms at its second interface, 13.2 Å away through the Rh and 9.4 Å on the other side. The perfect crystal's cell has 108 sites, and meshes that are about as dense. A learned potential proposed the defect's forms and the hops between them, some of several atoms at once, from 4.5 Å into the Rh, where heights are negative, to 1.0 Å beyond the interface. The guest wasn't tried on the sites of the TiN or inside that, where it may lie lower. An optimiser of ours then relaxed on r²SCAN's forces the forms that might be lowest, and the forms and saddles of the lowest routes, aiming at 0.03 eV/Å, on 4 k-points and with a Gaussian smearing of 0.25 eV. It passed by those of the host's hops that the potential, corrected by the case's DFT results, put about 0.3 eV or more under their route's top. Hops in which atoms pass from site to site in a ring round the cell were left out. Each relaxed hop was traced from end to end, in steps that move no atom by more than about 1 Å, so a short one may have no points but its ends and its top. No frequencies were calculated. Each energy is a single point on 25 k-points, with a search for lower electronic states, extrapolated from a smearing of 0.15 eV. There the program solves a few k-points and interpolates to the rest, and the search's trials take a coarser mesh. The other methods are such single points on r²SCAN's deciding structures, on 25 k-points, scaled to their own volume of Rh: PBEsol (480 eV, lengths × 0.9943) and RPBE (480 eV, lengths × 1.0142). Lengths, charges and moments are r²SCAN's. A route is a chain of hops that carries Ni on without end, at least partly along the named direction, and its migration barrier is its highest point over that defect's lowest form. A guest and its vacancy or extra atom travel together, within about half the cell's width, so routes on which they part are left out. Each activation energy counts from the lowest state in its own cell, so where the interface binds the mover it can have a higher one than the crystal and still carry more. An activation energy adds the cost of forming that defect from the lowest state of Ni in the same cell, with the host's atoms taken from or given to the perfect crystal.", "known_errors": "In random cases without a gap, a second search, twice as hard and on another potential, changed the easiest direction's value by 0.03 eV on average (2% of the mean value), and by over 0.1 eV in 4 of 32, and the other direction's by 0.02 eV on average (1% of the mean value), and by over 0.1 eV in 3 of 32. In tests, mostly of metals' grain boundaries, a new search in a cell of about twice the area changed the easiest direction's value by 0.15 eV on average (8% of the mean value), and by over 0.1 eV in 7 of 12, and the other direction's by 0.13 eV on average (6% of the mean value), and by over 0.1 eV in 3 of 11. One ordered boundary or interface at 0 K isn't a real one, which is more disordered and has many routes.", "lab_check": "This sort missed its lab check, of activation energies along wires' interfaces. Differences between liners or caps were off by 0.39 eV, or 128% of their measured size. Real liners and caps are often amorphous, and ours are crystals.", "clean_interface": {"method": "r²SCAN", "surface_cells_of_wire_and_partner": [16, 13], "angle_between_their_shortest_lattice_vectors_deg": 13.9, "wire_strain_percent": 0, "partner_principal_strains_percent": [-0.4, -0.4], "wire_thickness_A": 13.2, "partner_thickness_A": 9.4, "wire_atoms_in_a_full_layer": 16, "wire_atoms_added_at_the_interface": 0, "wires_outer_layers": [{"atoms": 16, "spacing_from_the_partners_first_layer_A": 2.15}], "pairs_across_the_interface": {"Rh-N": {"shortest_A": 3.32}, "Rh-Ti": {"shortest_A": 2.34, "within_3.62_A": {"pairs_per_nm2": 54.0, "mean_A": 2.91}}}, "work_of_separation_J_m2": 5.56, "work_of_parting_one_layer_within_the_wire_J_m2": 3.4, "found_by": "learned potentials' searches over translations and the number of the wire's atoms, with the lowest forms relaxed in r²SCAN. The orientation and termination were chosen, and the interface was kept sharp."}, "doubts": ["Some of these results are doubtful; see the notes after them."], "in_the_perfect_crystal": [{"defect": "Ni on a site", "searched": {"PET-MAD": {"starts": 5, "forms": 1}, "r²SCAN": {"forms": 1}}, "forms": [{"form": "A", "Ni": {"neighbours_A": {"Rh": [2.67, 2.67, 2.67, 2.67, 2.67, 2.67, 2.67, 2.67, 2.67, 2.67, 2.67, 2.67]}, "next_atom_beyond_those_A": 3.79, "Voronoi_volume_A3": 13.4, "from_the_nearest_Rh_site_A": 0.0, "Bader_charge_e": 0.26, "moment_muB": 0.87}, "over_the_lowest_form_eV": {"r²SCAN": 0.0}}], "lowest_form_over_the_lowest_state_of_Ni_here_eV": {"r²SCAN": 0.0, "PBEsol": 0.0, "RPBE": 0.0}}, {"defect": "Ni in place of Rh, with one Rh vacancy", "searched": {"PET-MAD": {"starts": 20, "forms": 4, "paths": 9}, "r²SCAN": {"forms": 4, "paths": 2}}, "forms": [{"form": "A", "Ni": {"neighbours_A": {"Rh": [2.66, 2.66, 2.66, 2.67, 2.67, 2.67, 2.67, 2.67, 2.67, 2.67, 2.69, 2.69]}, "next_atom_beyond_those_A": 3.79, "Voronoi_volume_A3": 13.5, "from_the_nearest_Rh_site_A": 0.0, "Bader_charge_e": 0.25, "moment_muB": 0.81}, "emptiest_Rh_site_before_it_was_emptied": {"neighbours_A": {"Rh": [2.69, 2.69, 2.69, 2.69, 2.69, 2.69, 2.69, 2.69, 2.69, 2.69, 2.69, 2.69]}, "next_atom_beyond_those_A": 3.8, "Voronoi_volume_A3": 13.7}, "nearest_atom_to_that_site_now_A": 2.64, "Ni_to_that_A": 4.65, "over_the_lowest_form_eV": {"r²SCAN": 0.0}}, {"form": "B", "Ni": {"neighbours_A": {"Rh": [2.66, 2.66, 2.66, 2.66, 2.67, 2.67, 2.67, 2.67, 2.67, 2.67, 2.69, 2.69]}, "next_atom_beyond_those_A": 3.79, "Voronoi_volume_A3": 13.5, "from_the_nearest_Rh_site_A": 0.01, "Bader_charge_e": 0.28, "moment_muB": 0.91}, "emptiest_Rh_site_before_it_was_emptied": {"neighbours_A": {"Rh": [2.69, 2.69, 2.69, 2.69, 2.69, 2.69, 2.69, 2.69, 2.69, 2.69, 2.69, 2.69]}, "next_atom_beyond_those_A": 3.8, "Voronoi_volume_A3": 13.7}, "nearest_atom_to_that_site_now_A": 2.64, "Ni_to_that_A": 5.36, "over_the_lowest_form_eV": {"r²SCAN": 0.01}}, {"form": "C", "Ni": {"neighbours_A": {"Rh": [2.63, 2.63, 2.63, 2.63, 2.65, 2.65, 2.68, 2.68, 2.68, 2.68, 2.71]}, "next_atom_beyond_those_A": 3.74, "Voronoi_volume_A3": 14.3, "from_the_nearest_Rh_site_A": 0.03, "Bader_charge_e": 0.25, "moment_muB": 0.79}, "emptiest_Rh_site_before_it_was_emptied": {"neighbours_A": {"Rh": [2.69, 2.69, 2.69, 2.69, 2.69, 2.69, 2.69, 2.69, 2.69, 2.69, 2.69, 2.69]}, "next_atom_beyond_those_A": 3.8, "Voronoi_volume_A3": 13.7}, "nearest_atom_to_that_site_now_A": 2.63, "Ni_to_that_A": 2.65, "over_the_lowest_form_eV": {"r²SCAN": 0.05}}], "lowest_form_over_the_lowest_state_of_Ni_here_eV": {"r²SCAN": 1.8, "PBEsol": 2.03, "RPBE": 1.68}, "main_hops": [{"hop": 1, "between_forms": ["C", "C"], "atoms_that_move_A": [["Ni", 2.62]], "Ni_at_the_top": {"neighbours_A": {"Rh": [2.41, 2.41, 2.41, 2.41, 2.91, 2.91, 2.91, 2.91]}, "next_atom_beyond_those_A": 3.53, "Voronoi_volume_A3": 16.7, "Bader_charge_e": 0.37, "moment_muB": 1.08}, "top_over_its_two_ends_eV": {"r²SCAN": [1.12, 1.12]}, "top_over_the_lowest_form_eV": {"r²SCAN": 1.16}}, {"hop": 2, "between_forms": ["C", "C"], "atoms_that_move_A": [["Rh", 2.58]], "Rh_at_the_top": {"neighbours_A": {"Ni": [2.38], "Rh": [2.44, 2.47, 2.54, 2.78, 2.78, 3.04, 3.04]}, "next_atom_beyond_those_A": 3.4, "Voronoi_volume_A3": 17.1, "Bader_charge_e": 0.05, "moment_muB": 0.38}, "top_over_its_two_ends_eV": {"r²SCAN": [1.59, 1.59]}, "top_over_the_lowest_form_eV": {"r²SCAN": 1.63}}], "lowest_route_in_any_direction": {"hops_in_a_repeat": 4, "repeat_A": 2.69, "highest_hop": 2, "migration_barrier_eV": {"r²SCAN": 1.63, "PBEsol": 1.74, "RPBE": 1.52}}}, {"defect": "Ni as an interstitial, or on a site beside an interstitial Rh atom", "not_calculated": "The learned potential put this defect's forms, and any routes that it found, over 1 eV above another's."}], "at_the_interface": [{"defect": "Ni on a site", "searched": {"PET-MAD": {"starts": 28, "forms": 12}, "r²SCAN": {"forms": 5}}, "forms": [{"form": "A", "Ni": {"height_A": -1.3, "neighbours_A": {"Ti": [2.35], "Rh": [2.55, 2.57, 2.58, 2.61, 2.63, 2.65, 2.65, 2.66, 2.69]}, "next_atom_beyond_those_A": 3.57, "Voronoi_volume_A3": 13.3, "from_the_nearest_Rh_site_A": 0.16, "Bader_charge_e": -0.1, "moment_muB": 0.0}, "over_the_lowest_form_eV": {"r²SCAN": 0.0}}, {"form": "B", "Ni": {"height_A": -3.41, "neighbours_A": {"Rh": [2.61, 2.61, 2.61, 2.65, 2.65, 2.65, 2.68, 2.68, 2.68, 2.71, 2.71, 2.71]}, "next_atom_beyond_those_A": 3.76, "Voronoi_volume_A3": 13.3, "from_the_nearest_Rh_site_A": 0.02, "Bader_charge_e": 0.23, "moment_muB": 0.66}, "over_the_lowest_form_eV": {"r²SCAN": 0.0}}, {"form": "C", "Ni": {"height_A": -3.36, "neighbours_A": {"Rh": [2.6, 2.61, 2.63, 2.66, 2.66, 2.66, 2.68, 2.69, 2.7, 2.71, 2.74, 2.79]}, "next_atom_beyond_those_A": 3.74, "Voronoi_volume_A3": 13.6, "from_the_nearest_Rh_site_A": 0.02, "Bader_charge_e": 0.24, "moment_muB": 0.76}, "over_the_lowest_form_eV": {"r²SCAN": 0.04}}], "lowest_form_over_the_lowest_state_of_Ni_here_eV": {"r²SCAN": 0.0, "PBEsol": 0.0, "RPBE": 0.0}}, {"defect": "Ni in place of Rh, with one Rh vacancy", "searched": {"PET-MAD": {"starts": 292, "forms": 289, "paths": 611}, "r²SCAN": {"forms": 36, "paths": 17, "further_tops_looked_at": 15}}, "forms": [{"form": "A", "Ni": {"height_A": -3.34, "neighbours_A": {"Rh": [2.63, 2.63, 2.64, 2.64, 2.66, 2.67, 2.67, 2.7, 2.7, 2.72, 2.73, 2.8]}, "next_atom_beyond_those_A": 3.74, "Voronoi_volume_A3": 13.6, "from_the_nearest_Rh_site_A": 0.07, "Bader_charge_e": 0.24, "moment_muB": 0.76}, "emptiest_Rh_site_before_it_was_emptied": {"height_A": -1.18, "neighbours_A": {"Ti": [2.34], "Rh": [2.65, 2.65, 2.65, 2.66, 2.68, 2.69, 2.7, 2.71, 2.73]}, "next_atom_beyond_those_A": 3.4, "Voronoi_volume_A3": 14.0}, "nearest_atom_to_that_site_now_A": 2.13, "Ni_to_that_A": 4.57, "over_the_lowest_form_eV": {"r²SCAN": 0.0}}, {"form": "B", "Ni": {"height_A": -3.31, "neighbours_A": {"Rh": [2.63, 2.66, 2.66, 2.66, 2.66, 2.67, 2.67, 2.67, 2.68, 2.69, 2.74, 2.75]}, "next_atom_beyond_those_A": 3.77, "Voronoi_volume_A3": 13.6, "from_the_nearest_Rh_site_A": 0.07, "Bader_charge_e": 0.23, "moment_muB": 0.78}, "emptiest_Rh_site_before_it_was_emptied": {"height_A": -1.18, "neighbours_A": {"Ti": [2.34], "Rh": [2.65, 2.65, 2.65, 2.66, 2.68, 2.69, 2.7, 2.71, 2.73]}, "next_atom_beyond_those_A": 3.4, "Voronoi_volume_A3": 14.0}, "nearest_atom_to_that_site_now_A": 2.13, "Ni_to_that_A": 3.81, "over_the_lowest_form_eV": {"r²SCAN": 0.03}}, {"form": "C", "Ni": {"height_A": -1.26, "neighbours_A": {"Ti": [2.36], "Rh": [2.54, 2.56, 2.58, 2.6, 2.6, 2.63, 2.69, 2.72]}, "next_atom_beyond_those_A": 3.37, "Voronoi_volume_A3": 14.2, "from_the_nearest_Rh_site_A": 0.13, "Bader_charge_e": -0.16, "moment_muB": -0.0}, "emptiest_Rh_site_before_it_was_emptied": {"height_A": -1.18, "neighbours_A": {"Ti": [2.34], "Rh": [2.65, 2.65, 2.65, 2.66, 2.68, 2.69, 2.7, 2.71, 2.73]}, "next_atom_beyond_those_A": 3.4, "Voronoi_volume_A3": 14.0}, "nearest_atom_to_that_site_now_A": 2.13, "Ni_to_that_A": 2.72, "over_the_lowest_form_eV": {"r²SCAN": 0.07}}, {"form": "D", "Ni": {"height_A": -1.16, "neighbours_A": {"Ti": [2.38], "Rh": [2.54, 2.59, 2.6, 2.62, 2.62, 2.68, 2.7, 2.72]}, "next_atom_beyond_those_A": 3.15, "Voronoi_volume_A3": 14.3, "from_the_nearest_Rh_site_A": 0.11, "Bader_charge_e": -0.17, "moment_muB": 0.0}, "emptiest_Rh_site_before_it_was_emptied": {"height_A": -3.35, "neighbours_A": {"Rh": [2.65, 2.65, 2.66, 2.68, 2.68, 2.68, 2.69, 2.7, 2.71, 2.71, 2.76, 2.79]}, "next_atom_beyond_those_A": 3.76, "Voronoi_volume_A3": 13.9}, "nearest_atom_to_that_site_now_A": 2.44, "Ni_to_that_A": 2.7, "over_the_lowest_form_eV": {"r²SCAN": 0.31}}, {"form": "E", "Ni": {"height_A": -3.33, "neighbours_A": {"Rh": [2.64, 2.64, 2.64, 2.65, 2.65, 2.65, 2.65, 2.68, 2.68, 2.74, 2.78]}, "next_atom_beyond_those_A": 3.78, "Voronoi_volume_A3": 14.6, "from_the_nearest_Rh_site_A": 0.02, "Bader_charge_e": 0.24, "moment_muB": 0.77}, "emptiest_Rh_site_before_it_was_emptied": {"height_A": -3.31, "neighbours_A": {"Rh": [2.66, 2.67, 2.67, 2.68, 2.69, 2.69, 2.69, 2.7, 2.72, 2.73, 2.77, 2.79]}, "next_atom_beyond_those_A": 3.75, "Voronoi_volume_A3": 14.0}, "nearest_atom_to_that_site_now_A": 2.62, "Ni_to_that_A": 2.7, "over_the_lowest_form_eV": {"r²SCAN": 0.37}}, {"form": "F", "Ni": {"height_A": -3.37, "neighbours_A": {"Rh": [2.57, 2.6, 2.61, 2.65, 2.65, 2.66, 2.66, 2.67, 2.69, 2.71, 2.72]}, "next_atom_beyond_those_A": 3.73, "Voronoi_volume_A3": 14.1, "from_the_nearest_Rh_site_A": 0.14, "Bader_charge_e": 0.23, "moment_muB": 0.74}, "emptiest_Rh_site_before_it_was_emptied": {"height_A": -1.07, "neighbours_A": {"Ti": [2.37, 3.02, 3.06], "Rh": [2.62, 2.66, 2.67, 2.71, 2.73, 2.73, 2.73, 2.74, 2.79]}, "next_atom_beyond_those_A": 3.62, "Voronoi_volume_A3": 14.1}, "nearest_atom_to_that_site_now_A": 2.2, "Ni_to_that_A": 2.87, "over_the_lowest_form_eV": {"r²SCAN": 0.47}}, {"form": "G", "Ni": {"height_A": -3.27, "neighbours_A": {"Rh": [2.63, 2.64, 2.65, 2.65, 2.67, 2.68, 2.69, 2.71, 2.71, 2.72, 2.72]}, "next_atom_beyond_those_A": 3.71, "Voronoi_volume_A3": 14.7, "from_the_nearest_Rh_site_A": 0.11, "Bader_charge_e": 0.25, "moment_muB": 0.83}, "emptiest_Rh_site_before_it_was_emptied": {"height_A": -1.06, "neighbours_A": {"Ti": [2.47, 2.78], "Rh": [2.62, 2.66, 2.68, 2.71, 2.72, 2.73, 2.74, 2.77, 2.8]}, "next_atom_beyond_those_A": 3.13, "Voronoi_volume_A3": 14.2}, "nearest_atom_to_that_site_now_A": 2.38, "Ni_to_that_A": 2.63, "over_the_lowest_form_eV": {"r²SCAN": 0.69}}], "lowest_form_over_the_lowest_state_of_Ni_here_eV": {"r²SCAN": 1.44, "PBEsol": 1.6, "RPBE": 1.37}, "main_hops": [{"hop": 1, "between_forms": ["F", "D"], "atoms_that_move_A": [["Ni", 2.77]], "Ni_at_the_top": {"height_A": -2.39, "neighbours_A": {"Rh": [2.35, 2.38, 2.43, 2.47]}, "next_atom_beyond_those_A": 2.73, "Voronoi_volume_A3": 16.4, "Bader_charge_e": 0.27, "moment_muB": 0.94}, "top_over_its_two_ends_eV": {"r²SCAN": [1.08, 1.23]}, "top_over_the_lowest_form_eV": {"r²SCAN": 1.54}}, {"hop": 2, "between_forms": ["one that isn't listed", "one that isn't listed"], "atoms_that_move_A": [["Rh", 2.63]], "Rh_at_the_top": {"height_A": -3.33, "neighbours_A": {"Ni": [2.4], "Rh": [2.49, 2.53, 2.56, 2.8, 2.81, 3.0]}, "next_atom_beyond_those_A": 3.11, "Voronoi_volume_A3": 17.5, "Bader_charge_e": 0.01, "moment_muB": 0.39}, "top_over_the_lowest_form_eV": {"r²SCAN": 1.71}}, {"hop": 3, "between_forms": ["one that isn't listed", "one that isn't listed"], "atoms_that_move_A": [["Rh", 2.52]], "Rh_at_the_top": {"height_A": -2.27, "neighbours_A": {"Ni": [2.43], "Rh": [2.48, 2.54, 2.56, 2.73, 2.83, 3.0]}, "next_atom_beyond_those_A": 3.09, "Voronoi_volume_A3": 17.3, "Bader_charge_e": -0.05, "moment_muB": 0.21}, "top_over_the_lowest_form_eV": {"r²SCAN": 1.73}}, {"hop": 4, "between_forms": ["one that isn't listed", "E"], "atoms_that_move_A": [["Rh", 2.57]], "Rh_at_the_top": {"height_A": -3.22, "neighbours_A": {"Ni": [2.42], "Rh": [2.46, 2.56, 2.57, 2.75, 2.84]}, "next_atom_beyond_those_A": 3.07, "Voronoi_volume_A3": 17.6, "Bader_charge_e": 0.01, "moment_muB": 0.28}, "top_over_the_lowest_form_eV": {"r²SCAN": 1.75}}, {"hop": 5, "between_forms": ["E", "G"], "atoms_that_move_A": [["Rh", 2.73]], "Rh_at_the_top": {"height_A": -2.32, "neighbours_A": {"Ni": [2.43], "Rh": [2.49, 2.51, 2.58, 2.78, 2.82, 2.89, 2.91]}, "next_atom_beyond_those_A": 3.33, "Voronoi_volume_A3": 16.9, "Bader_charge_e": -0.06, "moment_muB": 0.2}, "top_over_its_two_ends_eV": {"r²SCAN": [1.38, 1.07]}, "top_over_the_lowest_form_eV": {"r²SCAN": 1.75}}], "lowest_route_along_[-101]": {"hops_in_a_repeat": 34, "repeat_A": {"[-101]": 10.75, "[1-21]": 0.0}, "highest_hop": 5, "migration_barrier_eV": {"r²SCAN": 1.75, "PBEsol": 2.01, "RPBE": 1.62}}, "lowest_route_along_[1-21]": {"hops_in_a_repeat": 34, "repeat_A": {"[-101]": 5.37, "[1-21]": 9.31}, "highest_hop": 5, "migration_barrier_eV": {"r²SCAN": 1.75, "PBEsol": 2.01, "RPBE": 1.62}}}, {"defect": "Ni as an interstitial, or on a site beside an interstitial Rh atom", "not_calculated": "The learned potential put this defect's forms, and any routes that it found, over 1 eV above another's."}], "result": {"in the perfect crystal": {"carried_in_r²SCAN_by": "Ni in place of Rh, with one Rh vacancy", "activation_energy_eV": {"r²SCAN": 3.44, "PBEsol": 3.77, "RPBE": 3.19}}, "along [-101]": {"carried_in_r²SCAN_by": "Ni in place of Rh, with one Rh vacancy", "activation_energy_eV": {"r²SCAN": 3.19, "PBEsol": 3.61, "RPBE": 2.98}}, "along [1-21]": {"carried_in_r²SCAN_by": "Ni in place of Rh, with one Rh vacancy", "activation_energy_eV": {"r²SCAN": 3.19, "PBEsol": 3.61, "RPBE": 2.98}}, "segregation_energy_eV_negative_if_bound": {"r²SCAN": -0.12, "PBEsol": -0.22, "RPBE": -0.14}, "easiest_top_over_the_lowest_state_in_the_perfect_crystal_eV": {"r²SCAN": 3.07, "PBEsol": 3.39, "RPBE": 2.84}, "easiest_direction_less_the_perfect_crystal_eV": {"r²SCAN": -0.24, "PBEsol": -0.16, "RPBE": -0.21}, "agreement": "The methods agree on the sign. In r²SCAN, PBEsol and RPBE the activation energy is lower along the interface. They span 0.08 eV, or 33% of the largest.", "with_the_segregation_energy_counted": {"about": "That difference plus the segregation energy is the change in the activation energy of the flux of Ni, while it's dilute and in equilibrium with the perfect crystal. A strongly bound one soon fills its sites, and then gains less.", "easiest_direction_less_the_perfect_crystal_eV": {"r²SCAN": -0.37, "PBEsol": -0.38, "RPBE": -0.35}, "agreement": "The methods agree on the sign. In r²SCAN, PBEsol and RPBE that flux has a lower activation energy along the interface. They span 0.03 eV, or 8% of the largest."}, "log10_rates": {"about": "The common logarithm of (kT/h) exp(−E/kT), per second, with that activation energy as E. The prefactor is assumed, and entropies and correlation are left out, so it may be off by a few powers of ten.", "at_100_C": {"easiest direction": {"r²SCAN": -30.2, "PBEsol": -35.9, "RPBE": -27.4, "spread": 8.5}, "perfect crystal": {"r²SCAN": -33.6, "PBEsol": -38.0, "RPBE": -30.2, "spread": 7.8}}, "at_400_C": {"easiest direction": {"r²SCAN": -10.7, "PBEsol": -13.9, "RPBE": -9.2, "spread": 4.7}, "perfect crystal": {"r²SCAN": -12.6, "PBEsol": -15.1, "RPBE": -10.7, "spread": 4.4}}}}, "structures": {"of": "Ni in place of Rh, with one Rh vacancy, at the interface, relaxed in r²SCAN", "cell_A": [[10.7495, 0.0, 0.0], [-5.3747, 9.3093, 0.0], [5.3747, -3.1031, 22.6404]], "interface_at_z_A": 11.32, "symbols": "N N N N N N N N N N N N N Ti Ti Ti Ti Ti Ti Ti Ti Ti Ti Ti Ti Ti Rh Rh Rh Rh Rh Rh Rh Rh Rh Rh Rh Rh Rh Rh Rh Rh Ti Ti Ti Ti Ti Ti Ti Ti Ti Ti Ti Ti Ti N N N N N N N N N N N N N Ti Ti Ti Ti Ti Ti Ti Ti Ti Ti Ti Ti Ti N N N N N N N N N N N N N Ti Ti Ti Ti Ti Ti Ti Ti Ti Ti Ti Ti Ti Rh Rh Rh Rh Rh Rh Rh Rh Rh Rh Rh Rh Rh Rh Rh Rh Rh Rh Rh Rh Rh Rh Rh Rh Rh Rh Rh Rh Rh Rh Rh Rh Rh Rh Rh Rh Rh Rh Rh Rh Rh Rh Rh Rh Rh Rh Rh Rh Rh Rh Rh Rh Rh Rh Rh Rh Rh Rh Rh Rh Rh Rh Rh Rh Rh Rh Rh Rh Rh Rh Rh Rh Rh Rh Rh Rh Rh Rh Ni", "lowest_form_A": [[9.93, 3.37, 18.46], [12.0, 1.18, 18.49], [2.04, 4.05, 18.47], [14.06, -0.97, 18.46], [4.16, 1.89, 18.52], [4.92, 4.77, 18.52], [-0.01, 6.21, 18.44], [6.21, -0.24, 18.47], [7.03, 2.67, 18.52], [7.85, 5.52, 18.47], [8.24, -2.38, 18.46], [9.1, 0.5, 18.49], [11.13, -1.67, 18.49], [8.7, 2.19, 19.66], [10.74, 0.0, 19.64], [11.54, 2.84, 19.67], [12.8, -2.11, 19.67], [2.91, 0.68, 19.66], [3.64, 3.53, 19.66], [9.51, 5.06, 19.66], [4.99, -1.45, 19.66], [5.87, 1.4, 19.66], [6.59, 4.39, 19.66], [1.61, 5.72, 19.66], [7.88, -0.72, 19.67], [4.5, 6.45, 19.66], [-0.01, 6.21, 21.76], [3.95, -0.75, 21.79], [2.63, 1.65, 21.8], [1.39, 3.95, 21.79], [2.73, 6.26, 21.79], [6.63, -0.76, 21.79], [5.28, 1.58, 21.92], [4.09, 3.95, 21.92], [5.47, 6.21, 21.8], [9.43, -0.79, 21.76], [8.0, 1.46, 21.8], [6.73, 3.8, 21.92], [8.09, 6.13, 21.79], [12.08, -0.73, 21.76], [10.71, 1.54, 21.76], [9.42, 3.81, 21.79], [7.45, 7.1, 12.38], [9.55, 4.93, 12.39], [4.93, -1.42, 12.2], [0.87, 2.86, 12.39], [1.76, 5.77, 12.37], [7.86, -0.67, 12.4], [2.87, 0.7, 12.38], [3.76, 3.59, 12.39], [4.6, 6.46, 12.38], [10.76, -0.0, 12.41], [5.75, 1.44, 12.39], [6.62, 4.25, 12.4], [8.7, 2.12, 12.39], [-1.62, 6.66, 13.5], [0.47, 4.55, 13.54], [1.23, 7.42, 13.49], [2.51, 2.37, 13.58], [3.34, 5.26, 13.58], [9.51, -1.18, 13.57], [4.54, 0.21, 13.52], [5.38, 3.1, 13.61], [6.21, 5.94, 13.59], [12.41, -0.52, 13.55], [7.44, 0.98, 13.58], [8.28, 3.8, 13.58], [10.37, 1.68, 13.57], [7.86, 5.48, 14.76], [9.94, 3.34, 14.77], [0.02, 6.22, 14.71], [12.01, 1.18, 14.79], [2.09, 4.05, 14.77], [2.9, 6.93, 14.76], [3.32, -0.98, 14.73], [4.14, 1.9, 14.77], [4.96, 4.77, 14.78], [11.16, -1.68, 14.78], [6.2, -0.24, 14.74], [7.04, 2.63, 14.78], [9.1, 0.49, 14.79], [9.52, 5.02, 16.0], [11.59, 2.86, 16.02], [1.65, 5.73, 16.0], [2.9, 0.7, 16.02], [3.73, 3.57, 16.04], [4.54, 6.45, 16.03], [4.96, -1.44, 15.99], [5.79, 1.43, 16.03], [6.62, 4.3, 16.04], [12.82, -2.15, 16.01], [7.85, -0.71, 16.01], [8.69, 2.16, 16.03], [10.75, -0.0, 16.02], [8.27, 3.83, 17.28], [10.34, 1.68, 17.26], [0.42, 4.54, 17.27], [12.4, -0.49, 17.26], [2.48, 2.37, 17.28], [3.3, 5.25, 17.28], [9.09, 6.68, 17.26], [4.55, 0.23, 17.27], [5.37, 3.1, 17.31], [6.19, 5.98, 17.28], [6.61, -1.9, 17.26], [7.45, 0.96, 17.28], [9.5, -1.18, 17.26], [-4.06, 8.58, 1.44], [-0.05, 1.56, 1.44], [-1.41, 3.89, 1.45], [-2.71, 6.26, 1.45], [-1.36, 8.58, 1.45], [2.64, 1.57, 1.42], [1.28, 3.87, 1.45], [-0.03, 6.22, 1.49], [1.35, 8.52, 1.44], [5.36, 1.56, 1.41], [3.99, 3.88, 1.41], [2.68, 6.19, 1.46], [4.02, 8.54, 1.44], [8.04, 1.55, 1.42], [6.68, 3.91, 1.41], [5.36, 6.24, 1.42], [-2.73, 7.8, 3.63], [1.3, 0.81, 3.64], [-0.06, 3.12, 3.65], [-1.4, 5.45, 3.64], [-0.04, 7.78, 3.64], [3.99, 0.81, 3.62], [2.64, 3.12, 3.62], [1.3, 5.44, 3.64], [2.65, 7.77, 3.63], [6.68, 0.79, 3.62], [5.33, 3.12, 3.62], [4.0, 5.44, 3.63], [5.34, 7.78, 3.63], [9.35, 0.79, 3.64], [8.01, 3.12, 3.62], [6.68, 5.45, 3.62], [-1.4, 7.02, 5.81], [2.64, 0.03, 5.82], [1.28, 2.36, 5.84], [-0.06, 4.68, 5.84], [1.29, 7.0, 5.82], [5.33, 0.03, 5.82], [3.98, 2.35, 5.82], [2.62, 4.66, 5.82], [3.97, 7.0, 5.82], [8.01, 0.02, 5.83], [6.67, 2.36, 5.82], [5.31, 4.68, 5.81], [6.65, 7.02, 5.82], [10.69, 0.03, 5.82], [9.35, 2.36, 5.83], [8.0, 4.69, 5.82], [-0.08, 6.26, 8.0], [4.01, -0.73, 8.02], [2.64, 1.59, 8.02], [2.59, 6.18, 8.0], [6.65, -0.77, 8.04], [5.34, 1.58, 8.02], [3.96, 3.88, 8.0], [5.28, 6.22, 8.01], [9.33, -0.77, 8.03], [7.99, 1.6, 8.02], [6.63, 3.92, 8.0], [7.97, 6.28, 7.99], [12.02, -0.72, 8.01], [10.67, 1.61, 8.02], [9.31, 3.94, 8.01], [1.16, 5.4, 10.13], [4.04, 0.78, 10.25], [2.54, 3.12, 10.25], [3.87, 5.4, 10.27], [2.59, 7.69, 10.25], [6.69, 0.76, 10.25], [5.3, 3.13, 10.3], [6.6, 5.54, 10.27], [5.3, 7.81, 10.3], [9.32, 0.76, 10.31], [7.96, 3.21, 10.28], [-1.45, 5.62, 10.17], [-2.73, 7.9, 10.22], [1.24, 0.85, 10.3], [-0.18, 3.14, 10.27], [1.26, 3.88, 7.98]], "top_of_the_easiest_route_A": [[9.93, 3.37, 18.46], [12.0, 1.18, 18.49], [2.04, 4.05, 18.47], [14.06, -0.97, 18.46], [4.16, 1.89, 18.52], [4.92, 4.77, 18.52], [-0.01, 6.21, 18.44], [6.21, -0.24, 18.47], [7.03, 2.67, 18.52], [7.85, 5.52, 18.47], [8.24, -2.38, 18.46], [9.1, 0.5, 18.49], [11.13, -1.67, 18.49], [8.7, 2.19, 19.66], [10.74, 0.0, 19.64], [11.54, 2.84, 19.67], [12.8, -2.11, 19.67], [2.91, 0.68, 19.66], [3.64, 3.53, 19.66], [9.51, 5.06, 19.66], [4.99, -1.45, 19.66], [5.87, 1.4, 19.66], [6.59, 4.39, 19.66], [1.61, 5.72, 19.66], [7.88, -0.72, 19.67], [4.5, 6.45, 19.66], [-0.01, 6.21, 21.76], [3.95, -0.75, 21.79], [2.63, 1.65, 21.8], [1.39, 3.95, 21.79], [2.73, 6.26, 21.79], [6.63, -0.76, 21.79], [5.28, 1.58, 21.92], [4.09, 3.95, 21.92], [5.47, 6.21, 21.8], [9.43, -0.79, 21.76], [8.0, 1.46, 21.8], [6.73, 3.8, 21.92], [8.09, 6.13, 21.79], [12.08, -0.73, 21.76], [10.71, 1.54, 21.76], [9.42, 3.81, 21.79], [7.45, 7.12, 12.34], [9.55, 4.93, 12.4], [4.93, -1.44, 12.38], [0.86, 2.86, 12.44], [1.76, 5.77, 12.4], [7.87, -0.67, 12.39], [2.87, 0.74, 12.26], [3.77, 3.61, 12.42], [4.6, 6.47, 12.38], [10.77, 0.0, 12.41], [5.81, 1.48, 12.38], [6.63, 4.27, 12.4], [8.72, 2.14, 12.41], [-1.65, 6.66, 13.54], [0.47, 4.55, 13.56], [1.24, 7.42, 13.53], [2.52, 2.38, 13.58], [3.34, 5.27, 13.6], [9.51, -1.18, 13.57], [4.55, 0.25, 13.48], [5.39, 3.11, 13.61], [6.21, 5.96, 13.58], [12.43, -0.48, 13.52], [7.45, 0.99, 13.58], [8.28, 3.82, 13.59], [10.36, 1.67, 13.58], [7.87, 5.5, 14.76], [9.94, 3.35, 14.79], [0.02, 6.21, 14.75], [12.02, 1.19, 14.78], [2.09, 4.06, 14.79], [2.9, 6.94, 14.77], [3.32, -0.94, 14.73], [4.15, 1.9, 14.76], [4.97, 4.78, 14.79], [11.17, -1.67, 14.78], [6.2, -0.22, 14.75], [7.04, 2.65, 14.79], [9.11, 0.5, 14.8], [9.52, 5.02, 16.02], [11.59, 2.86, 16.03], [1.66, 5.74, 16.02], [2.91, 0.71, 16.02], [3.73, 3.58, 16.04], [4.55, 6.46, 16.03], [4.96, -1.43, 16.0], [5.79, 1.44, 16.03], [6.62, 4.31, 16.04], [12.82, -2.14, 16.01], [7.85, -0.7, 16.02], [8.69, 2.16, 16.04], [10.76, 0.0, 16.02], [8.27, 3.84, 17.29], [10.35, 1.68, 17.27], [0.42, 4.54, 17.28], [12.4, -0.49, 17.26], [2.48, 2.37, 17.28], [3.3, 5.26, 17.29], [9.09, 6.68, 17.26], [4.55, 0.24, 17.27], [5.37, 3.1, 17.31], [6.19, 5.98, 17.28], [6.61, -1.9, 17.27], [7.45, 0.97, 17.28], [9.5, -1.18, 17.27], [-4.07, 8.56, 1.43], [-0.06, 1.54, 1.42], [-1.41, 3.87, 1.45], [-2.72, 6.26, 1.45], [-1.36, 8.57, 1.44], [2.63, 1.56, 1.42], [1.28, 3.86, 1.45], [-0.03, 6.21, 1.49], [1.35, 8.52, 1.44], [5.36, 1.55, 1.41], [3.99, 3.87, 1.41], [2.68, 6.18, 1.45], [4.02, 8.52, 1.43], [8.04, 1.54, 1.41], [6.67, 3.9, 1.42], [5.35, 6.22, 1.42], [-2.74, 7.78, 3.62], [1.29, 0.79, 3.62], [-0.07, 3.1, 3.63], [-1.41, 5.43, 3.63], [-0.04, 7.77, 3.62], [3.98, 0.8, 3.62], [2.64, 3.1, 3.63], [1.29, 5.42, 3.64], [2.65, 7.75, 3.63], [6.67, 0.78, 3.61], [5.32, 3.11, 3.62], [3.98, 5.42, 3.63], [5.33, 7.77, 3.63], [9.35, 0.78, 3.62], [7.99, 3.11, 3.62], [6.66, 5.44, 3.63], [-1.43, 6.99, 5.78], [2.63, 0.03, 5.81], [1.29, 2.31, 5.84], [-0.08, 4.64, 5.8], [1.28, 6.97, 5.79], [5.32, 0.02, 5.78], [3.96, 2.3, 5.85], [2.61, 4.61, 5.82], [3.96, 6.98, 5.82], [8.01, 0.01, 5.8], [6.64, 2.33, 5.82], [5.29, 4.64, 5.82], [6.63, 7.01, 5.82], [10.69, 0.02, 5.83], [9.33, 2.34, 5.81], [7.97, 4.66, 5.81], [-0.1, 6.18, 7.93], [4.03, -0.83, 7.9], [1.23, 3.83, 8.0], [2.6, 6.14, 7.99], [6.69, -0.78, 7.96], [3.92, 3.78, 8.02], [5.26, 6.2, 8.01], [9.35, -0.79, 8.02], [7.98, 1.57, 8.01], [6.59, 3.88, 8.0], [7.93, 6.25, 7.97], [12.07, -0.66, 8.03], [10.63, 1.59, 8.01], [9.26, 3.91, 8.01], [1.1, 5.44, 10.17], [-0.05, 7.8, 10.09], [3.26, 1.27, 9.0], [2.44, 3.18, 10.4], [3.86, 5.39, 10.28], [2.62, 7.7, 10.24], [6.61, 0.74, 10.24], [5.17, 3.03, 10.26], [6.54, 5.51, 10.27], [5.31, 7.82, 10.29], [9.23, 0.77, 10.33], [7.87, 3.17, 10.29], [-1.54, 5.62, 10.2], [-2.69, 8.1, 10.23], [1.08, 0.91, 10.34], [-0.26, 3.16, 10.29], [5.43, 1.54, 7.94]]}, "notes_on_the_results": {"doubts": ["For Ni in place of Rh, with one Rh vacancy, at the interface: the host can rebuild around it into a structure that is 0.74 eV lower in r²SCAN, at the relaxations' settings. That was set aside, so its forms here are only metastable, and a route through rebuilt ones might have a lower top."]}, "run_times": ["search for forms and paths on the learned potential PET-MAD, 18 runs (107 to 187 atoms): 2 to 816 s each on 8 vCPUs (AMD EPYC, Intel Xeon).", "search for forms and paths on the learned potential PET-MAD, 2 runs (186 to 188 atoms): 4,929 to 11,410 s each on 16 vCPUs (AMD EPYC).", "force constants on the learned potential PET-MAD, from which DFT's optimiser starts, 30 runs (186 to 187 atoms): 53 to 221 s each on 8 vCPUs (AMD EPYC, Intel Xeon).", "r²SCAN relaxations of forms, paths and saddles in the DFT code, 31 runs (186 to 187 atoms): 25 to 175 s each on one H100.", "r²SCAN single point, with a search for lower electronic states, in the DFT code, 22 runs (107 to 187 atoms): 36 to 116 s each on one H100.", "PBEsol stresses of the perfect crystal, for its lattice, in the DFT code (1 atoms): 6 s on 16 vCPUs (AMD EPYC).", "PBEsol single point, with a search for lower electronic states, in the DFT code, 10 runs (107 to 187 atoms): 22 to 72 s each on one H100.", "RPBE stresses of the perfect crystal, for its lattice, in the DFT code (1 atoms): 5 s on 16 vCPUs (AMD EPYC).", "RPBE single point, with a search for lower electronic states, in the DFT code, 11 runs (107 to 187 atoms): 24 to 100 s each on one H100.", "r²SCAN single point, with a search for lower electronic states, in the DFT code (187 atoms): 116 s on one H200.", "PBEsol single point, with a search for lower electronic states, in the DFT code, 2 runs (108 to 187 atoms): 21 to 75 s each on one H200.", "r²SCAN relaxations of forms, paths and saddles in the DFT code, 6 runs (107 to 108 atoms): 607 to 1,227 s each on 16 vCPUs (AMD EPYC 9755, Intel Xeon, Intel Xeon Platinum 8124M).", "RPBE single point, with a search for lower electronic states, in the DFT code (108 atoms): 22 s on one H200."]}